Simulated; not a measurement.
{"formula": "PdPtGa2", "space_group": "P2_1", "property": "orbital make-up of the electronic states", "method": {"name": "r²SCAN, with Löwdin's projections of the states", "program": "our DFT code", "known_error": "In our tests on 61 crystals, our DFT code and VASP agreed within 0.05 eV on a centre and 1 point on a share nine times in ten, but another choice of orbitals often changes a share by 10 to 60% of itself, and typically moves a centre by 0.1 eV, or by 0.3 for an early metal's d and 0.7 for a metal's p."}, "notes": ["Our DFT code projects the states on free atoms' orbitals, made orthogonal by Löwdin's method, and our own script averages over energy, so counts and shares are approximate.", "A shell's centre is the mean energy of the middle 80% of its filled states, over all its element's atoms, and its marks are the means around their 10% and 90% points. Its count includes its share of the bonds, so a formally empty shell has one too.", "Energies are from the Fermi level, and states are counted down to −12 eV, or −17 for Ga 4s and Ga 4p. A shell may have gaps between its marks, so its centre is a mean and needn't be a level. Weight in a distant band can pull a mark far out, and the centre too.", "Densities of states are of both spins, and are converged to about 5%, except beside narrow peaks and in dips. Those at the Fermi level are averaged over about 0.1 eV, so beside a steep edge they take in its tail.", "The rest of the states lies in shells that aren't named, such as most elements' outer s, or in no orbital, as between the atoms. Most metals' empty p shells aren't projected on, so their neighbours' counts and shares take in part of that weight.", "These states are calculated without spin–orbit coupling, which would split Pt 5d."], "values": {"filled_shells": {"Pd 4d": {"electrons_per_atom": 9.3, "centre_eV": -3.5, "lower_mark_eV": -5.5, "upper_mark_eV": -1.8}, "Pt 5d": {"electrons_per_atom": 9.0, "centre_eV": -3.75, "lower_mark_eV": -6.0, "upper_mark_eV": -1.8}, "Ga 4s": {"electrons_per_atom": 1.1, "centre_eV": -7.13, "lower_mark_eV": -10.1, "upper_mark_eV": -1.6}, "Ga 4p": {"electrons_per_atom": 2.1, "centre_eV": -4.33, "lower_mark_eV": -8.6, "upper_mark_eV": -0.7}}, "states_at_the_fermi_level_per_eV_per_atom": 0.22, "mean_states_per_eV_per_atom_in_ranges_from_the_fermi_level": {"−1.5 to 0 eV": 0.39, "−0.3 to 0 eV": 0.32, "0 to 0.3 eV": 0.15, "0 to 1.5 eV": 0.2}, "shares_at_the_fermi_level_percent": {"Ga 4p": 42, "Pt 5d": 22, "Pd 4d": 16, "Ga 4s": 12, "the rest": 8}, "states_at_the_fermi_level_per_eV_per_atom_of_its_element": {"Pd 4d": 0.14, "Pt 5d": 0.19, "Ga 4s": 0.052, "Ga 4p": 0.18}}, "structure": {"cell": {"a": 4.911, "b": 4.911, "c": 4.913, "beta": 90.51}, "sites": [["Pd", "2a", 0.1422, 0, 0.1043], ["Pt", "2a", 0.3542, 0.287, 0.6092], ["Ga", "2a", 0.1561, 0.7998, 0.5914], ["Ga", "2a", 0.3417, 0.485, 0.0941]], "relaxed_in": "r²SCAN", "starting_structure": "a guess, made by putting other elements into another crystal's structure, and relaxing or resizing it with learned potentials"}, "ground_state": {"method": "r²SCAN", "program": "our DFT code", "energy_above_hull_meV_per_atom": 2, "magnetic_order": "none"}, "notes_on_the_results": {"notes": ["Within 1.5 eV of the Fermi level the density of states, per eV and atom and averaged over about 0.1 eV, is highest (0.46) at −0.50 eV. Within 1.5 eV of the Fermi level it is lowest (0.10) at +0.35 eV."]}, "run_times": {"this_property": ["Our DFT code, r²SCAN single point with density of states (8 atoms, 7×7×7 k-mesh, 14×14×14 k-mesh for the density of states): 60 s on 16 vCPUs (AMD EPYC)."]}}